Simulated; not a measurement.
{"material": "Fm-3m Au(111) on Fm-3m CaO(100)", "family": "metals on semiconductors and insulators", "design": {"substrate": "CaO", "film": "Au", "fit": 1}, "method": "One abrupt interface between two stoichiometric slabs in vacuum, at 0 K, with the film strained to the substrate. Indices are on the axes of each space group's standard setting. Each crystal was relaxed beforehand in r²SCAN+rVV10 in VASP. The learned potential PET-MAD ranked its faces and endings, and with D3 chose the arrangement, and but for magnetic metals and some other magnets set the film's thinning and inner displacements and each slab's far face, which DFT holds as they are. r²SCAN+rVV10 in our DFT code (PAW, 480 eV, dipole correction) relaxed up to 6 Å on each side of the interface, and the same atoms of each slab alone, for up to three pairs of endings. The values are those of the pair with the highest work of separation less the cost of its two cuts, which is the potential's less what the bare slabs gain in DFT. Band edges are those of the unstrained bulk crystals in HSE06, plus any spin–orbit shift from r²SCAN in VASP, lined up by the atoms' potentials in each slab's middle, and followed to the interface along any field there.", "check_against_measurements": {"summary": "The barriers were compared with published measurements on 249 pairs, whatever face was measured and with a pair's two barriers related by its measured gap, and were 0.45 eV off for electrons and 0.53 for holes (root mean square), with the largest misses on wide gaps. Their differences between two substrates under one metal beat predicting none, though for electrons only narrowly without the gaps of over 5 eV, but those between two metals on one substrate didn't: they were 0.44 eV off against 0.38, though 70% of those measured at 0.2 eV or more had the right sign. The works were compared with those of 62 pairs, mostly from liquid drops on ceramics or glass and then raised by 28% (the median by which the solid metals' calculated surface energies exceed their liquids' measured surface tensions), and were 0.76 J/m² too high on average, most of all on nitrides, SiC and diamond, and their differences were worse than predicting none (1.04 against 0.54 J/m²). The dipole is unchecked. Where two metals' barriers were calculated to differ by 0.65 eV or more, the measured difference was typically a third of that, so a ranking of metals is the calculation's, and may not hold in real contacts. The 25 electron barriers that were calculated at 0.6 eV or less, with 1.5 eV or more for holes, were 0.5 eV too low on average. About a fifth of the library was added after this comparison: most of its magnets, ordered alloys and semimetals, every crystal of over 24 atoms, and those with Pr, Nd or a noble gas. Eleven electron barriers with those metals, seven of them Cr's, were then 0.77 eV off, or 0.43 without Cr on BN, which was 2.2 eV too low. Three more were stopped unfinished.", "properties": {"electron barrier": {"bar": "missed, with an error in a change of substrate of 0.63 eV, against a bar of 0.40 and 1.31 for predicting no change", "least_change_taken_as_resolved": "0.65 eV"}, "hole barrier": {"bar": "missed, with an error in a change of substrate of 0.80 eV, against a bar of 0.40 and 1.71 for predicting no change", "least_change_taken_as_resolved": "0.8 eV"}}, "failed": {"a barrier's change between two metals on one substrate": "an error of 0.44 eV, against a bar of 0.40 and 0.38 for predicting no change", "work of separation": "an error in a change of 1.04 J/m², against a bar of 0.45 and 0.54 for predicting no change"}}, "warnings": ["Nothing tests how far the two crystals would react in time, or whether this interface could be grown. Other faces, endings or oxygen contents can give very different values."], "caution": "Some of these results are doubtful; see the notes after them.", "substrate": {"formula": "CaO", "space_group": "Fm-3m", "lattice_lengths_A": [4.793, 4.793, 4.793], "face": "(100)", "cells_in_the_ending": 1, "outer_planes_before_relaxing": "CaO, CaO at 2.4 Å", "on_the_relaxed_bare_face": "each element's outermost atom lies at a depth of 0.0 Å for Ca and 0.0 Å for O", "hse06_gap_eV": 5.31, "r2scan_rvv10_gap_without_spin_orbit_coupling_eV": 4.16, "spin_orbit_coupling_included": false, "bare_ionisation_energy_eV": 5.2, "bare_electron_affinity_eV": -0.11}, "film": {"formula": "Au", "space_group": "Fm-3m", "lattice_lengths_A": [4.112, 4.112, 4.112], "face": "(111)", "cells_in_the_ending": 1, "outer_planes_before_relaxing": "Au, Au at 2.4 Å", "note": "The lattice lengths are the unstrained crystal's, and the bare levels the strained film's.", "bare_work_function_eV": 5.37}, "fit": "5 cells of Au(111) on 3 of CaO(100), with [1-21] along [001], in 34.5 Å² and 73 atoms; the film is strained by −1.1% and −4.8% in the plane and +3.9% along its normal", "values": {"electron_barrier_eV": 3.86, "hole_barrier_eV": 1.45, "work_of_separation_J_per_m2": 0.79, "shortest_distance_across_A": 3.06, "interface_dipole_eV": 1.63}, "standard_errors": {}, "definitions": {"electron_barrier_eV": "The substrate's conduction edge less the Fermi level.", "hole_barrier_eV": "The Fermi level less the substrate's valence edge.", "work_of_separation_J_per_m2": "The energy to part the interface into two relaxed slabs, with the film still strained.", "shortest_distance_across_A": "The shortest distance between an atom of the substrate and one of the film.", "interface_dipole_eV": "How far joining raises the film's levels against the substrate's, from where a common vacuum level puts them."}, "search": ["the learned potential PET-MAD, with D3's dispersion, relaxed 32 placings, and has a work of separation of 0.85 J/m² for this one", "CaO ends, before relaxing and in one cell of its face, in CaO, CaO at 2.4 Å"], "other_endings": [], "bonding": "shortest distance across 3.06 Å (Au–O, the film's atom first); contacts within 1.17 times their covalent radii and 0.7 Å of both atoms' shortest: Au–Ca 20.3 per nm² at 3.19–3.47 Å", "structure": {"cell_A": [[3.389, 3.389, 0.0], [-6.778, 3.389, 0.0], [0.0, 0.0, 43.2]], "symbols": "Ca O Ca O Ca O Ca O Ca O Ca O Ca O Ca O Ca O Ca O Ca O Ca O Ca O Ca O Ca O Ca O Ca O Ca O Ca O Ca O Ca O Ca O Ca O Ca O Au Au Au Au Au Au Au Au Au Au Au Au Au Au Au Au Au Au Au Au Au Au Au Au Au", "substrate_atoms": 48, "positions_from_the_learned_potential_A": [[-1.69, 5.08, 6.71], [-3.39, 3.39, 6.74], [-3.39, 3.39, 9.07], [-1.7, 5.08, 9.08], [-1.69, 5.08, 11.47], [-3.39, 3.39, 11.47], [-3.39, 3.39, 13.86], [-1.69, 5.08, 13.86], [-1.69, 5.08, 16.26], [-3.39, 3.39, 16.26], [-3.39, 3.39, 18.66], [-1.69, 5.08, 18.66], [-1.69, 5.09, 21.06], [-3.39, 3.39, 21.02], [-3.38, 3.39, 23.46], [-1.69, 5.09, 23.34], [-5.08, 5.08, 6.71], [-3.39, 6.78, 6.74], [-3.39, 6.78, 9.07], [1.69, 1.69, 9.08], [1.69, 1.69, 11.47], [-6.78, 3.39, 11.47], [-6.78, 3.39, 13.86], [1.69, 1.69, 13.86], [1.69, 1.69, 16.26], [-6.78, 3.39, 16.26], [3.39, 3.39, 18.66], [1.69, 1.69, 18.66], [-5.08, 5.08, 21.06], [-6.78, 3.39, 21.02], [-3.39, 6.77, 23.46], [-5.08, 5.08, 23.34], [-1.69, 1.69, 6.71], [-0.0, 3.39, 6.74], [0.0, 3.39, 9.07], [-1.7, 1.69, 9.08], [-1.69, 1.69, 11.47], [0.0, 3.39, 11.47], [0.0, 3.39, 13.86], [-1.69, 1.69, 13.86], [-1.69, 1.69, 16.26], [0.0, 3.39, 16.26], [0.0, 3.39, 18.66], [-1.69, 1.69, 18.66], [-1.69, 1.69, 21.06], [0.0, 3.39, 21.02], [0.0, 3.39, 23.46], [-1.69, 1.7, 23.34], [1.53, 2.16, 36.49], [0.4, 1.02, 33.95], [-0.05, 2.61, 31.48], [1.54, 2.15, 29.02], [0.41, 1.02, 26.52], [-0.5, 4.19, 36.49], [-1.63, 3.05, 33.95], [-2.09, 4.64, 31.48], [-0.5, 4.18, 29.0], [-1.64, 3.04, 26.47], [-1.18, 1.48, 36.49], [1.08, 3.73, 33.95], [-2.76, 1.93, 31.48], [-1.17, 1.48, 29.01], [1.09, 3.72, 26.51], [-2.53, 6.22, 36.49], [-3.67, 5.09, 33.95], [2.66, 3.28, 31.48], [-2.53, 6.21, 29.0], [-3.67, 5.07, 26.47], [-3.21, 3.51, 36.49], [-4.35, 2.38, 33.95], [-4.8, 3.96, 31.48], [-3.21, 3.5, 28.98], [-4.35, 2.35, 26.45]], "relaxed_positions_A": [[-1.69, 5.08, 6.71], [-3.39, 3.39, 6.74], [-3.39, 3.39, 9.07], [-1.7, 5.08, 9.08], [-1.69, 5.08, 11.47], [-3.39, 3.39, 11.47], [-3.39, 3.39, 13.86], [-1.69, 5.08, 13.86], [-1.69, 5.08, 16.26], [-3.39, 3.39, 16.26], [-3.39, 3.39, 18.66], [-1.69, 5.08, 18.66], [-1.69, 5.09, 21.05], [-3.38, 3.4, 21.05], [-3.37, 3.41, 23.43], [-1.67, 5.11, 23.38], [-5.08, 5.08, 6.71], [-3.39, 6.78, 6.74], [-3.39, 6.78, 9.07], [1.69, 1.69, 9.08], [1.69, 1.69, 11.47], [-6.78, 3.39, 11.47], [-6.78, 3.39, 13.86], [1.69, 1.69, 13.86], [1.69, 1.69, 16.26], [-6.78, 3.39, 16.26], [3.39, 3.39, 18.66], [1.69, 1.69, 18.66], [-5.08, 5.09, 21.05], [-6.77, 3.39, 21.05], [-3.38, 6.79, 23.44], [-5.07, 5.1, 23.37], [-1.69, 1.69, 6.71], [-0.0, 3.39, 6.74], [0.0, 3.39, 9.07], [-1.7, 1.69, 9.08], [-1.69, 1.69, 11.47], [0.0, 3.39, 11.47], [0.0, 3.39, 13.86], [-1.69, 1.69, 13.86], [-1.69, 1.69, 16.26], [0.0, 3.39, 16.26], [0.0, 3.39, 18.66], [-1.69, 1.69, 18.66], [-1.69, 1.7, 21.05], [0.01, 3.4, 21.05], [0.01, 3.4, 23.44], [-1.68, 1.71, 23.37], [1.62, 2.21, 36.39], [0.49, 1.07, 33.85], [0.04, 2.66, 31.38], [1.54, 2.13, 28.95], [0.33, 0.95, 26.47], [-0.41, 4.24, 36.39], [-1.54, 3.1, 33.85], [-1.99, 4.69, 31.38], [-0.51, 4.17, 28.91], [-1.71, 2.97, 26.38], [-1.09, 1.53, 36.39], [1.17, 3.78, 33.85], [-2.67, 1.98, 31.38], [-1.18, 1.46, 28.95], [1.01, 3.66, 26.47], [-2.44, 6.27, 36.39], [-3.58, 5.14, 33.85], [2.75, 3.33, 31.38], [-2.53, 6.19, 28.91], [-3.75, 5.01, 26.4], [-3.12, 3.56, 36.39], [-4.25, 2.43, 33.85], [-4.71, 4.01, 31.38], [-3.22, 3.48, 28.89], [-4.44, 2.28, 26.32]], "largest_force_eV_per_A": 0.057}, "notes_on_the_results": {"known_limit": "Against measurements of liquid metals on crystals with a gap, this method's works of separation did worse than predicting no change. They are those of ideal, clean faces, and can be many times the measured ones, above all on diamond, SiC and nitrides. Our DFT code often warns that a k-mesh, which is shifted off Γ, lacks the crystal's symmetry. For 107 bulk crystals with that warning, the HSE06 gaps were within 0.1 eV of VASP's. Its effect on the slabs is untested. "}, "run_times": ["structure search with the learned potential PET-MAD and D3 (73 atoms): 73 s on 16 vCPUs (AMD EPYC).", "r²SCAN+rVV10 potentials and edges of a bulk crystal in our DFT code (2 atoms): 4 s on 16 vCPUs (AMD EPYC).", "HSE06 band edges of a bulk crystal in our DFT code (2 atoms): 9 s on 16 vCPUs (AMD EPYC).", "r²SCAN+rVV10 relaxation of a slab in our DFT code, 3 runs (25 to 73 atoms): 32 to 366 s each on 16 vCPUs (AMD EPYC, Intel Xeon).", "r²SCAN+rVV10 single point of a slab in our DFT code, 3 runs (25 to 73 atoms): 37 to 319 s each on 16 vCPUs (AMD EPYC, Intel Xeon)."]}